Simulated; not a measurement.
{"formula": "Fr2NiH4", "space_group": "P4_2/mnm", "property": "relaxed structure and formation energy", "method": {"name": "r²SCAN", "program": "dft", "known_error": "On compounds other than oxides and halides in our tests, it missed measured formation enthalpies by 0.06 eV per atom and volumes by 1.6% on average."}, "notes": ["DFT took every step of the relaxation. No distortion of lower symmetry was looked for, except any that an order of spins or orbitals brings, so the crystal may be unstable against one.", "The values with spin–orbit coupling rest on a further run, with no atom moved. All the others leave it out.", "The hull is built from a list of measured and predicted phases of these elements, in the same method. Most of those were relaxed by a learned potential and then loosely by DFT, which in a few left the potential's cell as it was.", "The formation energy leaves out zero-point energy, which matters with so much hydrogen.", "A label such as H1 counts that element's sites, in the structure's order.", "Our list of phases has no other structure of this formula, so none was compared.", "Nearly all the compounds of Fr from which the hull is built are copies of like elements' compounds, so a missing competing phase is likelier than usual.", "Francium has no stable isotope, so this crystal is radioactive.", "The gap in r²SCAN is typically 20 to 30% too narrow, by our tests."], "structure": {"cell": {"a": 6.18, "c": 8.833}, "sites": [["Fr", "4d", 0, 0.5, 0.25], ["Ni", "2a", 0, 0, 0], ["H", "4e", 0, 0, 0.1726], ["H", "4f", 0.1747, 0.1747, 0]], "relaxed_in": "r²SCAN", "before_relaxation": {"source": "a guess, made by putting other elements into another crystal's structure, with its cell estimated from like compounds, by learned potentials and a fit to DFT's volumes", "space_group": "P4_2/mnm", "cell": {"a": 6.132, "c": 8.807}, "sites": [["Fr", "4d", 0, 0.5, 0.25], ["Ni", "2a", 0, 0, 0], ["H", "4e", 0, 0, 0.1752], ["H", "4f", 0.178, 0.178, 0]]}}, "values": {"formation_energy_eV_per_atom": -0.209, "energy_above_hull_meV_per_atom": 0, "band_gap_eV": 2.0, "gap_is_direct": true, "least_direct_gap_eV": 2.0, "density_g_per_cm3": 5.01, "volume_Å3_per_atom": 24.1, "magnetic_order": "none", "formation_energy_with_spin_orbit_eV_per_atom": -0.213, "band_gap_with_spin_orbit_eV": 1.98, "least_direct_gap_with_spin_orbit_eV": 1.98, "dimensions_of_bonding": 3, "is_polar": false, "nearest_neighbours_Å": {"Ni–H": 1.52, "Fr–H": 3.16}, "neighbours": {"Fr": "8 H (4 at 3.16 and 4 at 3.18 Å)", "Ni": "4 H (2 at 1.52 and 2 at 1.53 Å) [NiH₄ square]", "H1": "1 Ni at 1.52 Å and 4 Fr at 3.16 Å", "H2": "1 Ni at 1.53 Å and 4 Fr at 3.18 Å"}, "shortest_distances_of_other_pairs_Å": {"Fr–Ni": 3.8}, "lowest_mixture_of_other_formulas": [{"formula": "Fr2NiH6", "space_group": "Fm-3m", "share_of_atoms": 0.643, "formation_energy_eV_per_atom": -0.232, "structure_is_by_analogy": true}, {"formula": "FrH", "space_group": "Fm-3m", "share_of_atoms": 0.286, "formation_energy_eV_per_atom": -0.188, "structure_is_by_analogy": true}, {"formula": "Ni", "share_of_atoms": 0.071}], "energy_above_that_mixture_meV_per_atom": -7}, "notes_on_the_results": {"notes": ["The formation energy is relative to bcc Fr (a calculated form, as the solid has never been made), ferromagnetic fcc Ni and H₂ molecules.", "The relaxed crystal is itself among the listed phases, one built by analogy with a form of Cs₂PdH₄.", "No moments survive from a start with parallel spins.", "The band gap is direct, at Γ."]}, "run_times": {"relaxation_and_ground_state": ["r²SCAN single point, 3 runs (14 atoms): from 8 s (108 k-points) to 16 s (36 k-points) on 4 vCPUs, summing to 39 s.", "r²SCAN relaxation (14 atoms, 36 k-points, 4 steps): 17 s on 4 vCPUs (AMD EPYC).", "r²SCAN single point with band energies, 2 runs (14 atoms, 36 k-points): 20 s (bands at 3 k-points) and 41 s (bands at 42 k-points) on 4 vCPUs (Intel Xeon).", "r²SCAN+SOC single point with band energies (14 atoms, 36 k-points, bands at 10 k-points): 62 s on 16 vCPUs (Intel Xeon).", "Together these used 24 vCPU-minutes."]}}